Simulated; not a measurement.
{"title": "La dissolved in ordered Ti₂CN", "series": ["Guests in ordered Ti₂CN, on the Ti site", "La in conducting nitrides, on a metal's site"], "method": "Plane-wave PAW DFT in our DFT code, in a neutral periodic cell of the ideal crystal, of fixed size, at 0 K, with no zero-point energy or spin–orbit coupling. The learned potential PET-OMat-S 1.0 proposed starting structures, and gives none of the values. r²SCAN relaxed them with quicker settings: a 2×2×2 k-mesh, a smearing of 0.2 eV, coarser grids, larger cores for a host's late metals, and plane waves that fade out around 390 eV. r²SCAN's energies are single points at those structures, on a 6×6×6 mesh (interpolated from a coarser one) with that cutoff at 510 eV and a search for lower electronic and magnetic states, and are extrapolated from a smearing of 0.1 eV to none. PBEsol, RPBE and optB86b-vdW gave single points on the coarse mesh, with spin only where r²SCAN has moments and with those structures stretched to each one's own lattice, and take r²SCAN's correction for the mesh.", "definitions": "A solution energy is that of putting one guest atom in the crystal, and is positive where that costs energy. The guest comes from double hexagonal close-packed La. A removed host atom joins its own pure element (hexagonal close-packed Ti; diamond; N₂ gas), so energies for different sites aren't for one equilibrium. A relaxation volume is by how much the defect would swell the crystal at a fixed shape (which the bulk modulus also assumes), from the cell's pressure. The strain energy is roughly what that swelling would take off the solution energy, and hasn't been taken off.", "known_errors": "These solution energies haven't been checked against measurements. In tests, a final mesh 1.6 times as dense moved 9 solution energies by 0.03 eV on average (0.9% of their size, and 0.06 eV at most). Cells of twice the size moved 15 solution energies by 0.05 eV on average (1.4% of their size, and 0.19 eV at most). VASP in our DFT code's place moved 9 solution energies by 0.01 eV on average (0.3% of their size, and 0.03 eV at most).", "host": {"name": "ordered Ti₂CN", "structure": "rock salt with C and N in the γ-LiFeO₂ order, as a model of the random alloy", "space_group": "I4_1/amd (141)", "r²SCAN lattice constants, Å": [4.272, 4.272, 8.582], "r²SCAN bulk modulus, GPa": 280, "supercell": "128 sites, at least 12.08 Å from their images", "formation energy, eV per atom": {"r²SCAN": -1.54, "PBEsol": -1.47, "RPBE": -1.24, "optB86b-vdW": -1.49}, "r²SCAN mean Bader charges, e": {"Ti": 1.83, "C": -1.9, "N": -1.76}}, "sites": {"on the Ti site": {"solution energy, eV": {"against pure Ti": {"r²SCAN": 6.25, "PBEsol": 6.25, "RPBE": 5.65, "optB86b-vdW": 6.01}}, "agreement": "r²SCAN, PBEsol, RPBE and optB86b-vdW put it from 5.65 to 6.25 eV, a spread of 10% of r²SCAN's value.", "in r²SCAN": {"guest's nearest atoms' distances, Å": {"N": [2.31, 2.34, 2.34], "C": [2.34, 2.34, 2.4]}, "guest's Bader charge, e": 1.51, "guest's Bader volume, Å³": 15.0, "guest's moment, μB": 0.0, "relaxation volume, Å³": 18.3, "those distances in the perfect crystal, Å": {"C": [2.12, 2.14, 2.14], "N": [2.14, 2.14, 2.17]}, "guest's distance from the site, Å": 0.1, "largest move of a host atom, Å": 0.24, "strain energy of the fixed cell, eV": 0.23, "atoms around the guest (x y z from it, Å)": "N 0.00 0.00 -2.31; C 0.00 2.33 0.10; C 0.00 -2.33 0.10; N -2.34 0.00 0.09; N 2.34 0.00 0.09; C 0.00 0.00 2.40; Ti -2.18 0.00 -2.14; Ti 2.18 0.00 -2.14; Ti 0.00 2.24 -2.10; Ti 0.00 -2.24 -2.10; Ti -2.17 -2.21 0.06; Ti -2.17 2.21 0.06; Ti 2.17 -2.21 0.06; Ti 2.17 2.21 0.06; Ti 0.00 -2.19 2.24; Ti 0.00 2.19 2.24; Ti -2.15 0.00 2.29; Ti 2.15 0.00 2.29"}}}, "run_times": ["r²SCAN relaxation of the perfect supercell, in our DFT code (128 atoms): 63 s on 16 vCPUs (AMD EPYC).", "r²SCAN single points at the full cutoff, on the fine mesh with a search for lower electronic states, and on the coarse mesh, in our DFT code (128 atoms): 909 s on 16 vCPUs (AMD EPYC).", "single points in PBEsol, RPBE, optB86b-vdW, in our DFT code (128 atoms): 143 s on 8 vCPUs (AMD EPYC).", "relaxations of a reference crystal or molecule in each functional, in our DFT code, 10 runs (2 to 8 atoms): 5 to 119 s each on 8 vCPUs (AMD EPYC).", "a search for single sites' forms with the learned potential PET-OMat-S 1.0, which only proposes structures (128 atoms): 96 s on 4 vCPUs (AMD EPYC).", "r²SCAN relaxations of one site, in our DFT code (128 atoms): 90 s on 8 vCPUs (AMD EPYC 9755).", "r²SCAN single points at the full cutoff, on the fine mesh with a search for lower electronic states, and on the coarse mesh, in our DFT code (128 atoms): 38 s on one H100.", "single points in PBEsol, RPBE, optB86b-vdW, in our DFT code (128 atoms): 13 s on one H100."]}